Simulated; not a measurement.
{"material": "P2/c GdTaO₄(001) on I4/mmm Ba₂ZrO₄(110)", "family": "junctions of semiconductors and insulators", "design": {"substrate": "Ba2ZrO4", "film": "GdTaO4", "fit": 1}, "method": "One abrupt interface between two stoichiometric slabs in vacuum, at 0 K, with the film strained to the substrate. Indices are on the axes of each space group's standard setting. Each crystal was relaxed beforehand in r²SCAN+rVV10 in VASP. The learned potential PET-MAD ranked its faces and endings, and with D3 chose the arrangement, and but for magnetic metals and some other magnets set the film's thinning and inner displacements and each slab's far face, which DFT holds as they are. r²SCAN+rVV10 in our DFT code (PAW, 480 eV, dipole correction) relaxed up to 6 Å on each side of the interface, and the same atoms of each slab alone, for up to three pairs of endings. The values are those of the pair with the highest work of separation less the cost of its two cuts, which is the potential's less what the bare slabs gain in DFT. Band edges are those of the unstrained bulk crystals in HSE06, plus any spin–orbit shift from r²SCAN in VASP, lined up by the atoms' potentials in each slab's middle, and followed to the interface along any field there.", "check_against_measurements": {"summary": "The valence offsets were compared with published measurements on 103 pairs, whatever face was measured, and the conduction offsets on 40, many of them derived from measured gaps. They were 0.91 and 0.93 eV off (root mean square). Half of the valence offsets were within 0.38 eV, but 19 missed by over 1 eV, and the worst by 3.9 eV. Sorted afterwards, those with a face that is said to be made neutral by a partly filled plane, or with a warning of a field, did no better than predicting no change, and those with a gap of over 6 eV were about 1.2 eV off. The work and the dipole are unchecked. About a fifth of the library was added after this comparison: most of its magnets, ordered alloys and semimetals, every crystal of over 24 atoms, and those with Pr, Nd or a noble gas.", "properties": {"valence offset": {"bar": "missed, with a mean error in a change of 0.92 eV, against a bar of 0.35 and 1.76 for predicting no change", "least_change_taken_as_resolved": "0.95 eV"}, "conduction offset": {"bar": "missed, with a mean error in a change of 0.70 eV, against a bar of 0.35 and 1.42 for predicting no change", "least_change_taken_as_resolved": "0.95 eV"}}}, "known_limit": "Where our DFT code holds a lanthanide's 4f shell in the core, it uses pslibrary's PAW files with an added f projector. That projector was set by agreement with VASP, so a repeat in VASP isn't wholly independent. Our DFT code often warns that a k-mesh, which is shifted off Γ, lacks the crystal's symmetry. For 107 bulk crystals with that warning, the HSE06 gaps were within 0.1 eV of VASP's. Its effect on the slabs is untested.", "warnings": ["The 4f electrons of Gd are held in the core, as for a trivalent atom, by pslibrary's PAW files with an added f projector that was set by agreement with VASP.", "Nothing tests how far the two crystals would react in time, or whether this interface could be grown. Other faces, endings or oxygen contents can give very different values."], "caution": "Some of these results are doubtful; see the notes after them.", "substrate": {"formula": "Ba2ZrO4", "space_group": "I4/mmm", "lattice_lengths_A": [4.182, 4.182, 13.431], "face": "(110)", "cells_in_the_ending": 1, "outer_planes_before_relaxing": "O, Ba₂ZrO₂ at 1.5 Å, O₂ at 3.0 Å (the cut goes through a plane of O₂, and leaves it partly filled, with O)", "on_the_relaxed_bare_face": "each element's outermost atom lies at a depth of 0.0 Å for O, 1.1 Å for Zr and 1.1 Å for Ba", "hse06_gap_eV": 4.61, "r2scan_rvv10_gap_without_spin_orbit_coupling_eV": 3.61, "spin_orbit_coupling_included": true, "bare_ionisation_energy_eV": 6.25, "bare_electron_affinity_eV": 1.64}, "film": {"formula": "GdTaO4", "space_group": "P2/c", "lattice_lengths_A": [5.141, 5.462, 5.326], "face": "(001)", "cells_in_the_ending": 1, "outer_planes_before_relaxing": "O, O at 0.5 Å, GdTa at 1.3 Å, O at 2.1 Å (the cut goes through a plane of O₂, and leaves it partly filled, with O)", "on_the_relaxed_bare_face": "each element's outermost atom lies at a depth of 0.0 Å for O, 1.0 Å for Gd and 1.0 Å for Ta", "note": "The lattice lengths are the unstrained crystal's, and the bare levels the strained film's.", "hse06_gap_eV": 5.6, "r2scan_rvv10_gap_without_spin_orbit_coupling_eV": 4.54, "spin_orbit_coupling_included": true, "bare_ionisation_energy_eV": 8.37, "bare_electron_affinity_eV": 2.77}, "fit": "3 cells of GdTaO₄(001) on 2 of Ba₂ZrO₄(110), with [110] along [1-1-1], in 79.4 Å² and 224 atoms; the film is strained by −0.8% and −4.9% in the plane and +2.4% along its normal", "values": {"valence_offset_eV": -0.73, "conduction_offset_eV": 0.26, "work_of_separation_J_per_m2": 1.58, "shortest_distance_across_A": 2.04, "interface_dipole_eV": 1.39, "alignment": "straddling (type I), with the lower conduction edge in Ba₂ZrO₄ and the higher valence edge in Ba₂ZrO₄"}, "standard_errors": {}, "definitions": {"valence_offset_eV": "The film's valence edge less the substrate's.", "conduction_offset_eV": "The film's conduction edge less the substrate's.", "work_of_separation_J_per_m2": "The energy to part the interface into two relaxed slabs, with the film still strained.", "shortest_distance_across_A": "The shortest distance between an atom of the substrate and one of the film.", "interface_dipole_eV": "How far joining raises the film's levels against the substrate's, from where a common vacuum level puts them."}, "search": ["the learned potential PET-MAD, with D3's dispersion, relaxed 32 placings, and has a work of separation of 1.60 J/m² for this one", "Ba₂ZrO₄ ends, before relaxing and in one cell of its face, in O, Ba₂ZrO₂ at 1.5 Å, O₂ at 3.0 Å (the cut goes through a plane of O₂, and leaves it partly filled, with O)", "GdTaO₄ ends, before relaxing and in one cell of its face, in O, O at 0.5 Å, GdTa at 1.3 Å, O at 2.1 Å (the cut goes through a plane of O₂, and leaves it partly filled, with O)", "the potential has no spin, and was given Y in place of Gd"], "other_endings": [], "bonding": "shortest distance across 2.04 Å (Ta–O, the film's atom first); contacts within 1.17 times their covalent radii and 0.7 Å of both atoms' shortest: Ta–O 1.3 per nm² at 2.04 Å, Gd–O 3.8 per nm² at 2.19–2.40 Å, O–Zr 2.5 per nm² at 2.20–2.37 Å, O–Ba 8.8 per nm² at 2.55–3.06 Å", "structure": {"cell_A": [[2.957, 6.715, 0.0], [-8.871, 6.715, 0.0], [0.0, 0.0, 53.76]], "symbols": "O Ba Ba Zr O O O O Ba Ba Zr O O O O Ba Ba Zr O O O O Ba Ba Zr O O O O Ba Ba Zr O O O O Ba Ba Zr O O O O Ba Ba Zr O O O O Ba Ba Zr O O O O Ba Ba Zr O O O O Ba Ba Zr O O O O Ba Ba Zr O O O O Ba Ba Zr O O O O Ba Ba Zr O O O O Ba Ba Zr O O O O O Gd Ta O O O O Gd Ta O O O O Gd Ta O O O O Gd Ta O O O O Gd Ta O O O O Gd Ta O O O O Gd Ta O O O O Gd Ta O O O O Gd Ta O O O O Gd Ta O O O O Gd Ta O O O O Gd Ta O O O O Gd Ta O O O O Gd Ta O O O O Gd Ta O O O O Gd Ta O O O O Gd Ta O O O O Gd Ta O O O O Gd Ta O O O O Gd Ta O O O O Gd Ta O O", "substrate_atoms": 98, "positions_from_the_learned_potential_A": [[-4.88, 6.72, 7.27], [-0.13, 4.67, 8.34], [-6.04, 8.77, 8.35], [2.68, 6.72, 8.31], [0.18, 2.02, 8.3], [-5.73, 11.41, 8.29], [-7.26, 6.72, 9.69], [-4.28, 6.71, 9.99], [-5.9, 11.46, 11.31], [0.01, 1.98, 11.31], [-5.94, 6.72, 11.26], [-5.91, 8.84, 11.25], [-0.0, 4.59, 11.25], [-4.44, 6.72, 12.77], [-7.39, 6.72, 12.77], [-0.0, 4.73, 14.25], [-5.91, 8.7, 14.25], [-8.87, 6.72, 14.25], [0.0, 2.12, 14.25], [-5.91, 11.31, 14.25], [-7.39, 6.72, 15.73], [-4.44, 6.72, 15.73], [-5.91, 11.45, 17.21], [0.0, 1.98, 17.21], [-5.91, 6.72, 17.21], [-5.91, 8.83, 17.21], [-0.0, 4.6, 17.21], [-4.44, 6.72, 18.68], [-7.39, 6.72, 18.68], [-0.0, 4.73, 20.16], [-5.91, 8.7, 20.16], [0.0, 0.0, 20.16], [0.0, 2.12, 20.16], [-5.91, 11.31, 20.16], [-7.39, 6.72, 21.64], [-4.44, 6.72, 21.64], [-5.88, 11.47, 23.01], [-0.0, 2.01, 23.07], [-5.9, 6.74, 23.17], [-5.93, 8.86, 23.11], [0.01, 4.57, 22.96], [-4.37, 6.7, 24.5], [-7.35, 6.79, 24.79], [-0.08, 4.68, 26.15], [-5.68, 9.02, 26.15], [-0.03, 0.19, 26.09], [-0.3, 2.18, 25.73], [-5.6, 11.74, 26.79], [-4.66, 7.01, 27.26], [1.03, 6.72, 7.27], [-6.04, 4.67, 8.34], [-0.13, 8.77, 8.35], [-3.23, 6.72, 8.31], [-2.77, 8.74, 8.3], [-2.77, 4.7, 8.29], [-1.35, 6.72, 9.69], [1.64, 6.71, 9.99], [-2.94, 4.74, 11.31], [-2.95, 8.69, 11.31], [-0.03, 6.72, 11.26], [0.0, 8.84, 11.25], [-5.92, 4.59, 11.25], [1.48, 6.72, 12.77], [-1.48, 6.72, 12.77], [-5.91, 4.73, 14.25], [0.0, 8.7, 14.25], [-2.96, 6.72, 14.25], [-2.96, 8.83, 14.25], [-2.96, 4.6, 14.25], [-1.48, 6.72, 15.73], [1.48, 6.72, 15.73], [-2.96, 4.73, 17.21], [-2.96, 8.7, 17.21], [-0.0, 6.72, 17.21], [-0.0, 8.83, 17.21], [-5.91, 4.6, 17.21], [1.48, 6.72, 18.68], [-1.48, 6.72, 18.68], [-5.91, 4.73, 20.16], [-0.0, 8.7, 20.16], [-2.96, 6.72, 20.16], [-2.96, 8.83, 20.16], [-2.96, 4.6, 20.16], [-1.48, 6.72, 21.64], [1.48, 6.72, 21.64], [-2.95, 4.75, 23.09], [-2.95, 8.7, 23.09], [-0.0, 6.65, 23.13], [0.05, 8.77, 23.06], [-6.04, 4.64, 23.11], [1.52, 6.46, 24.66], [-1.36, 6.63, 24.67], [-5.83, 4.71, 26.14], [-0.06, 8.78, 25.8], [-3.02, 6.69, 26.09], [-2.85, 8.74, 25.69], [-3.04, 4.63, 25.74], [0.94, 6.53, 27.81], [-0.78, 9.45, 46.49], [-1.82, 5.75, 46.38], [-1.85, 1.89, 45.43], [-0.3, 5.28, 45.45], [-2.78, 8.12, 44.67], [0.05, 6.84, 44.37], [-3.42, 2.62, 43.84], [-0.55, 1.19, 43.63], [-1.55, 7.59, 42.76], [1.76, 6.39, 42.75], [-1.61, 3.64, 41.9], [0.49, 7.25, 41.54], [-1.06, 9.35, 41.27], [-1.91, 6.25, 40.89], [-1.99, 2.28, 40.07], [-0.33, 5.76, 40.07], [-2.92, 8.68, 39.26], [-0.22, 7.23, 38.8], [1.36, 5.39, 38.63], [-0.86, 1.7, 38.16], [-1.79, 8.1, 37.36], [1.47, 6.87, 37.35], [-5.82, 13.09, 36.53], [0.26, 7.77, 36.09], [0.64, 5.39, 35.92], [-2.15, 6.79, 35.48], [-2.23, 2.82, 34.65], [-0.57, 6.3, 34.65], [-1.19, 4.74, 33.84], [-0.35, 7.77, 33.41], [1.17, 5.92, 33.08], [-1.0, 2.25, 32.71], [-1.96, 8.49, 32.04], [1.33, 7.44, 31.85], [-0.06, 0.44, 30.84], [0.09, 8.36, 30.73], [0.43, 5.94, 30.39], [-2.27, 7.34, 30.08], [-2.75, 3.63, 29.38], [-0.62, 7.0, 29.06], [-1.76, 5.98, 27.88], [-0.6, 8.7, 28.26], [1.19, 4.97, 46.49], [0.15, 1.28, 46.38], [-5.8, 10.85, 45.43], [-7.2, 7.52, 45.45], [-0.81, 3.65, 44.67], [-6.85, 9.08, 44.37], [1.5, 4.86, 43.84], [-4.49, 10.14, 43.63], [0.42, 3.11, 42.76], [-5.14, 8.63, 42.75], [-5.55, 12.59, 41.9], [-6.41, 9.49, 41.54], [0.91, 4.88, 41.27], [0.06, 1.78, 40.89], [-5.93, 11.23, 40.07], [-7.23, 7.99, 40.07], [-0.95, 4.2, 39.26], [-7.12, 9.47, 38.8], [-5.54, 7.63, 38.63], [-4.81, 10.66, 38.16], [0.18, 3.63, 37.36], [-5.43, 9.1, 37.35], [-3.85, 8.61, 36.53], [-6.64, 10.01, 36.09], [-6.26, 7.63, 35.92], [-0.18, 2.31, 35.48], [-6.17, 11.77, 34.65], [-7.47, 8.53, 34.65], [-8.09, 6.98, 33.84], [-7.3, 10.03, 33.4], [-5.78, 8.16, 33.13], [-5.0, 11.2, 32.71], [-0.07, 4.22, 31.9], [-5.68, 9.67, 31.92], [-4.02, 9.25, 31.02], [-6.98, 10.47, 30.78], [-6.39, 8.11, 30.39], [-0.59, 3.04, 29.77], [-6.43, 12.08, 28.99], [-7.9, 8.81, 29.34], [-8.22, 7.43, 28.12], [-7.18, 10.02, 28.14], [-5.71, 7.21, 46.49], [-3.79, 10.23, 46.38], [-3.82, 6.37, 45.43], [-2.27, 9.76, 45.45], [-7.71, 5.88, 44.67], [-4.88, 4.6, 44.37], [-5.4, 7.1, 43.84], [-2.52, 5.67, 43.63], [-6.48, 5.35, 42.76], [-3.17, 4.15, 42.75], [-3.58, 8.12, 41.9], [-4.44, 5.01, 41.54], [-5.99, 7.11, 41.27], [-3.88, 10.73, 40.89], [-3.96, 6.76, 40.07], [-2.31, 10.23, 40.07], [-7.85, 6.44, 39.26], [-5.15, 4.99, 38.8], [-3.57, 3.16, 38.63], [-2.84, 6.18, 38.16], [-6.72, 5.87, 37.36], [-3.45, 4.63, 37.35], [-1.87, 4.13, 36.53], [-4.67, 5.53, 36.09], [-1.33, 9.87, 35.92], [-4.12, 11.27, 35.48], [-4.2, 7.3, 34.65], [-2.54, 10.77, 34.65], [-3.16, 9.22, 33.84], [-5.38, 5.57, 33.45], [-3.81, 3.69, 33.35], [-2.99, 6.69, 32.88], [-6.95, 6.41, 31.92], [-3.72, 5.17, 32.1], [-2.16, 4.73, 31.17], [-4.93, 6.04, 30.94], [-4.56, 3.57, 30.84], [-4.38, 11.91, 29.95], [-4.34, 7.46, 29.35], [-3.08, 10.63, 29.59], [-3.93, 9.53, 28.38], [-4.7, 4.64, 28.52]], "relaxed_positions_A": [[-4.88, 6.72, 7.27], [-0.13, 4.67, 8.34], [-6.04, 8.77, 8.35], [2.68, 6.72, 8.31], [0.18, 2.02, 8.3], [-5.73, 11.41, 8.29], [-7.26, 6.72, 9.69], [-4.28, 6.71, 9.99], [-5.9, 11.46, 11.31], [0.01, 1.98, 11.31], [-5.94, 6.72, 11.26], [-5.91, 8.84, 11.25], [-0.0, 4.59, 11.25], [-4.44, 6.72, 12.77], [-7.39, 6.72, 12.77], [0.0, 4.73, 14.25], [-5.91, 8.7, 14.25], [-8.87, 6.72, 14.25], [0.0, 2.12, 14.25], [-5.91, 11.31, 14.25], [-7.39, 6.72, 15.73], [-4.44, 6.72, 15.73], [-5.91, 11.45, 17.21], [0.0, 1.98, 17.21], [-5.91, 6.72, 17.21], [-5.91, 8.83, 17.21], [0.0, 4.6, 17.21], [-4.44, 6.72, 18.68], [-7.39, 6.72, 18.68], [0.0, 4.73, 20.16], [-5.91, 8.7, 20.16], [0.0, 0.0, 20.16], [0.0, 2.12, 20.16], [-5.91, 11.31, 20.16], [-7.39, 6.72, 21.64], [-4.44, 6.72, 21.64], [-5.89, 11.47, 23.01], [0.0, 2.01, 23.06], [-5.9, 6.73, 23.16], [-5.93, 8.86, 23.14], [0.03, 4.57, 22.97], [-4.33, 6.66, 24.47], [-7.32, 6.78, 24.79], [-0.07, 4.7, 26.15], [-5.72, 9.04, 26.1], [-0.01, 0.2, 26.07], [-0.23, 2.2, 25.74], [-5.66, 11.74, 26.76], [-4.68, 7.07, 27.18], [1.03, 6.72, 7.27], [-6.04, 4.67, 8.34], [-0.13, 8.77, 8.35], [-3.23, 6.72, 8.31], [-2.77, 8.74, 8.3], [-2.77, 4.7, 8.29], [-1.35, 6.72, 9.69], [1.64, 6.71, 9.99], [-2.94, 4.74, 11.31], [-2.95, 8.69, 11.31], [-0.03, 6.72, 11.26], [0.0, 8.84, 11.25], [-5.92, 4.59, 11.25], [1.48, 6.72, 12.77], [-1.48, 6.72, 12.77], [-5.91, 4.73, 14.25], [0.0, 8.7, 14.25], [-2.96, 6.72, 14.25], [-2.96, 8.83, 14.25], [-2.96, 4.6, 14.25], [-1.48, 6.72, 15.73], [1.48, 6.72, 15.73], [-2.96, 4.73, 17.21], [-2.96, 8.7, 17.21], [0.0, 6.72, 17.21], [0.0, 8.83, 17.21], [-5.91, 4.6, 17.21], [1.48, 6.72, 18.68], [-1.48, 6.72, 18.68], [-5.91, 4.73, 20.16], [0.0, 8.7, 20.16], [-2.96, 6.72, 20.16], [-2.96, 8.83, 20.16], [-2.96, 4.6, 20.16], [-1.48, 6.72, 21.64], [1.48, 6.72, 21.64], [-2.94, 4.73, 23.1], [-2.94, 8.69, 23.08], [-0.0, 6.65, 23.12], [0.04, 8.77, 23.07], [-6.03, 4.64, 23.12], [1.53, 6.51, 24.65], [-1.36, 6.6, 24.68], [-5.83, 4.69, 26.12], [-0.04, 8.75, 25.82], [-3.02, 6.7, 26.06], [-2.81, 8.74, 25.67], [-3.02, 4.61, 25.83], [0.89, 6.62, 27.79], [-0.81, 9.45, 46.54], [-1.84, 5.75, 46.42], [-1.88, 1.89, 45.47], [-0.33, 5.27, 45.5], [-2.81, 8.12, 44.71], [0.02, 6.84, 44.41], [-3.45, 2.62, 43.89], [-0.58, 1.19, 43.67], [-1.58, 7.59, 42.8], [1.73, 6.38, 42.79], [-1.64, 3.63, 41.95], [0.46, 7.25, 41.58], [-1.09, 9.35, 41.32], [-1.94, 6.25, 40.94], [-2.02, 2.28, 40.11], [-0.36, 5.75, 40.11], [-2.95, 8.67, 39.3], [-0.25, 7.23, 38.84], [1.33, 5.39, 38.67], [-0.89, 1.7, 38.2], [-1.82, 8.1, 37.4], [1.45, 6.86, 37.4], [-5.84, 13.08, 36.57], [0.23, 7.76, 36.13], [0.62, 5.39, 35.96], [-2.18, 6.79, 35.52], [-2.26, 2.82, 34.69], [-0.6, 6.29, 34.7], [-1.22, 4.74, 33.89], [-0.37, 7.76, 33.47], [1.14, 5.91, 33.09], [-1.02, 2.24, 32.75], [-1.98, 8.51, 32.04], [1.3, 7.44, 31.87], [-0.09, 0.48, 30.83], [0.05, 8.34, 30.78], [0.42, 5.95, 30.36], [-2.31, 7.36, 30.07], [-2.73, 3.91, 29.19], [-0.62, 7.09, 29.09], [-1.78, 5.98, 27.94], [-0.62, 8.8, 28.3], [1.16, 4.97, 46.54], [0.13, 1.27, 46.42], [-5.82, 10.84, 45.47], [-7.23, 7.51, 45.5], [-0.84, 3.64, 44.71], [-6.88, 9.08, 44.41], [1.48, 4.86, 43.89], [-4.52, 10.14, 43.67], [0.39, 3.11, 42.8], [-5.17, 8.62, 42.79], [-5.58, 12.59, 41.95], [-6.44, 9.49, 41.58], [0.88, 4.87, 41.32], [0.03, 1.77, 40.94], [-5.96, 11.23, 40.11], [-7.26, 7.99, 40.11], [-0.98, 4.2, 39.3], [-7.15, 9.46, 38.84], [-5.57, 7.63, 38.67], [-4.84, 10.66, 38.2], [0.15, 3.62, 37.4], [-5.45, 9.1, 37.4], [-3.87, 8.61, 36.57], [-6.67, 10.0, 36.13], [-6.28, 7.63, 35.96], [-0.21, 2.31, 35.52], [-6.2, 11.77, 34.69], [-7.5, 8.53, 34.7], [-8.12, 6.98, 33.89], [-7.33, 10.01, 33.44], [-5.8, 8.16, 33.16], [-5.02, 11.19, 32.74], [-0.11, 4.22, 31.91], [-5.7, 9.66, 31.94], [-4.05, 9.29, 31.02], [-7.0, 10.47, 30.79], [-6.42, 8.12, 30.39], [-0.62, 3.06, 29.73], [-6.48, 12.09, 28.99], [-7.94, 8.8, 29.34], [-8.24, 7.41, 28.12], [-7.2, 9.99, 28.14], [-5.74, 7.21, 46.54], [-3.82, 10.23, 46.42], [-3.85, 6.37, 45.47], [-2.3, 9.75, 45.5], [-7.74, 5.88, 44.71], [-4.91, 4.6, 44.41], [-5.42, 7.1, 43.89], [-2.55, 5.66, 43.67], [-6.5, 5.35, 42.8], [-3.2, 4.15, 42.79], [-3.61, 8.11, 41.95], [-4.47, 5.01, 41.58], [-6.02, 7.11, 41.32], [-3.91, 10.73, 40.94], [-3.99, 6.75, 40.11], [-2.33, 10.23, 40.11], [-7.88, 6.44, 39.3], [-5.18, 4.99, 38.84], [-3.6, 3.15, 38.67], [-2.86, 6.18, 38.2], [-6.75, 5.86, 37.4], [-3.48, 4.62, 37.4], [-1.9, 4.13, 36.57], [-4.7, 5.52, 36.13], [-1.36, 9.87, 35.96], [-4.15, 11.26, 35.52], [-4.23, 7.29, 34.69], [-2.57, 10.77, 34.7], [-3.19, 9.21, 33.89], [-5.41, 5.56, 33.49], [-3.86, 3.67, 33.35], [-2.99, 6.66, 32.91], [-6.99, 6.42, 31.95], [-3.74, 5.15, 32.11], [-2.18, 4.75, 31.16], [-4.95, 6.06, 30.99], [-4.55, 3.6, 30.78], [-4.42, 11.91, 29.98], [-4.4, 7.46, 29.31], [-3.1, 10.68, 29.59], [-3.89, 9.57, 28.35], [-4.78, 4.85, 28.54]], "largest_force_eV_per_A": 0.031}, "notes_on_the_results": {"warnings": ["Ba₂ZrO₄'s bare levels, and so the dipole, are those of its partly filled plane, and may be far from a real surface's. So may the line-up, where the crystals hardly bond.", "In the slab of GdTaO₄, the elements' potentials have shifted from the bulk's by amounts that differ by 0.32 eV, and their mean places its edges.", "GdTaO₄'s bare levels, and so the dipole, are those of its partly filled plane, and may be far from a real surface's. So may the line-up, where the crystals hardly bond.", "The joined cell has rearranged, moving an atom of O in GdTaO₄ by 1.6 Å, and another search could end elsewhere."]}, "run_times": ["structure search with the learned potential PET-MAD and D3 (224 atoms): 1,061 s on 16 vCPUs (AMD EPYC).", "r²SCAN+rVV10 potentials and edges of a bulk crystal in our DFT code (7 atoms): 8 s on 16 vCPUs (AMD EPYC).", "HSE06 band edges of a bulk crystal in our DFT code (7 atoms): 9 s on 16 vCPUs (AMD EPYC).", "r²SCAN+rVV10 potentials and edges of a bulk crystal in our DFT code (12 atoms): 5 s on 16 vCPUs (AMD EPYC).", "HSE06 band edges of a bulk crystal in our DFT code (12 atoms): 31 s on 16 vCPUs (AMD EPYC).", "r²SCAN+rVV10 relaxation of a slab in our DFT code, 4 runs (126 to 224 atoms): 293 to 4,010 s each on 16 vCPUs (AMD EPYC, Intel Xeon).", "r²SCAN+rVV10 single point of a slab in our DFT code, 2 runs (126 to 224 atoms): 146 to 1,471 s each on 16 vCPUs (AMD EPYC, Intel Xeon).", "r²SCAN+rVV10 relaxation of a slab in our DFT code (98 atoms): 195 s on 16 vCPUs (Intel Xeon).", "r²SCAN+rVV10 single point of a slab in our DFT code (98 atoms): 46 s on 16 vCPUs (AMD EPYC)."]}